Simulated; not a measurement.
{"formula": "La3RhO7", "space_group": "Cmcm", "property": "effective masses", "method": {"name": "r²SCAN without spin–orbit coupling or phonons, as the bare bands' conductivity masses, averaged over each edge's carriers at 300 K", "program": "The DFT code and BoltzTraP2 26.3.1", "known_error": "Our tests don't cover masses that fail their checks, or that are from a gap under 0.1 eV."}, "notes": ["Carrier masses, by BoltzTraP2 on the DFT code's bands in r²SCAN without spin–orbit coupling, whose gap is 0.05 eV. They are averaged over the carriers in all of a band edge's valleys at 300 K, with one relaxation time. Below, k is in the reciprocal axes of the conventional cell. The figures in these notes are only a guide, and aren't given as values.", "The remaining notes are on the crystal's structure and ground state.", "r²SCAN can choose the wrong magnetic order, or give one to a crystal that really has none."], "caution": "Some of these results are doubtful; see the notes after them.", "structure": {"cell": {"a": 11.258, "b": 7.385, "c": 7.602}, "sites": [["La", "4a", 0, 0, 0], ["La", "8g", 0.2175, 0.3219, 0.25], ["Rh", "4b", 0, 0.5, 0], ["O", "4c", 0, 0.4095, 0.25], ["O", "8g", 0.13, 0.0328, 0.25], ["O", "16h", 0.1247, 0.3202, 0.544]], "relaxed_in": "r²SCAN", "starting_structure": "a guess, made by putting other elements into another crystal's structure, and relaxing or resizing it with learned potentials"}, "values": {"electron_mass_mₑ": null, "hole_mass_mₑ": null}, "ground_state": {"method": "r²SCAN", "program": "dft", "energy_above_hull_meV_per_atom": 23, "magnetic_order": "ferromagnetic", "kind_of_order_is_decided_in_this_method": false}, "notes_on_the_results": {"notes": ["Electrons, whose edge lies at Γ: 1.12 mₑ along a, 2.02 along c and 3.59 along b, with a harmonic mean of 1.80. Their density-of-states mass, that of one band with both spins which would hold as many carriers as all their valleys do, is 1.02 mₑ. At the edge's own wavevector, the next band of its spin lies 0.19 eV higher. Among the states within 0.1 eV of the edge, that vertical distance falls to about 0.11 eV. The other spin's edge lies about 1.33 eV higher.", "Holes, whose edge lies at a point near k = (0.5, 0.5, 0.4): 3.48 mₑ along c, 4.78 along b and 6.14 along a, with a harmonic mean of 4.55. Their density-of-states mass, that of one band with both spins which would hold as many carriers as all their valleys do, is 8.37 mₑ. At the edge's own wavevector, the next band of its spin lies 0.03 eV lower. Among the states within 0.1 eV of the edge, that vertical distance falls to zero. The other spin's edge lies about 0.35 eV lower.", "With a gap under 0.1 eV the masses are unsure, since a slight error in the levels could close it, or change a light mass greatly.", "The remaining notes are on the crystal's structure and ground state.", "The magnetic order is undecided, since the lowest states are too close to rank with confidence.", "Without a U, the gap in r²SCAN of a compound with moments on an open d shell can be several times too narrow.", "The ground state leaves out spin–orbit coupling, which is strong on Rh, and can change or remove the moments, and with them the order and any gap."]}, "run_times": {"this_property": ["r²SCAN single point with band energies, 6 runs (22 atoms, 384 k-points, spin-polarised): from 47 s (bands at 39 k-points) to 2.2 min (bands at 320 k-points) on 16 vCPUs, summing to 7.8 min.", "BoltzTraP2, band interpolation and Boltzmann transport (22 atoms, 8 bands, 502 irreducible k-points): 5 s on 4 vCPUs (AMD EPYC).", "Together these used 2.1 vCPU-hours."]}}